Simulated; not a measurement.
{"material": "P4/nmm TmOI(001) on R-3m Ba₃Nb₂O₈(01-12)", "family": "junctions of semiconductors and insulators", "design": {"substrate": "Ba3Nb2O8", "film": "TmOI", "fit": 1}, "method": "One abrupt interface between two stoichiometric slabs in vacuum, at 0 K, with the film strained to the substrate. Indices are on the axes of each space group's standard setting. Each crystal was relaxed beforehand in r²SCAN+rVV10 in VASP. The learned potential PET-MAD ranked its faces and endings, and with D3 chose the arrangement, and but for magnetic metals and some other magnets set the film's thinning and inner displacements and each slab's far face, which DFT holds as they are. r²SCAN+rVV10 in our DFT code (PAW, 480 eV, dipole correction) relaxed up to 6 Å on each side of the interface, and the same atoms of each slab alone, for up to three pairs of endings. The values are those of the pair with the highest work of separation less the cost of its two cuts, which is the potential's less what the bare slabs gain in DFT. Band edges are those of the unstrained bulk crystals in HSE06, plus any spin–orbit shift from r²SCAN in VASP, lined up by the atoms' potentials in each slab's middle, and followed to the interface along any field there.", "check_against_measurements": {"summary": "The valence offsets were compared with published measurements on 103 pairs, whatever face was measured, and the conduction offsets on 40, many of them derived from measured gaps. They were 0.91 and 0.93 eV off (root mean square). Half of the valence offsets were within 0.38 eV, but 19 missed by over 1 eV, and the worst by 3.9 eV. Sorted afterwards, those with a face that is said to be made neutral by a partly filled plane, or with a warning of a field, did no better than predicting no change, and those with a gap of over 6 eV were about 1.2 eV off. The work and the dipole are unchecked. About a fifth of the library was added after this comparison: most of its magnets, ordered alloys and semimetals, every crystal of over 24 atoms, and those with Pr, Nd or a noble gas.", "properties": {"valence offset": {"bar": "missed, with a mean error in a change of 0.92 eV, against a bar of 0.35 and 1.76 for predicting no change", "least_change_taken_as_resolved": "0.95 eV"}, "conduction offset": {"bar": "missed, with a mean error in a change of 0.70 eV, against a bar of 0.35 and 1.42 for predicting no change", "least_change_taken_as_resolved": "0.95 eV"}}}, "known_limit": "Where our DFT code holds a lanthanide's 4f shell in the core, it uses pslibrary's PAW files with an added f projector. That projector was set by agreement with VASP, so a repeat in VASP isn't wholly independent. Our DFT code often warns that a k-mesh, which is shifted off Γ, lacks the crystal's symmetry. For 107 bulk crystals with that warning, the HSE06 gaps were within 0.1 eV of VASP's. Its effect on the slabs is untested.", "warnings": ["The 4f electrons of Tm are held in the core, as for a trivalent atom, by pslibrary's PAW files with an added f projector that was set by agreement with VASP.", "Nothing tests how far the two crystals would react in time, or whether this interface could be grown. Other faces, endings or oxygen contents can give very different values."], "substrate": {"formula": "Ba3Nb2O8", "space_group": "R-3m", "lattice_lengths_A": [6.006, 6.006, 21.349], "face": "(01-12)", "cells_in_the_ending": 1, "outer_planes_before_relaxing": "O, BaO at 0.4 Å, Nb at 1.3 Å, BaO₂ at 2.1 Å", "on_the_relaxed_bare_face": "each element's outermost atom lies at a depth of 0.0 Å for O, 0.6 Å for Ba and 1.3 Å for Nb", "hse06_gap_eV": 6.19, "r2scan_rvv10_gap_without_spin_orbit_coupling_eV": 5.24, "spin_orbit_coupling_included": true, "bare_ionisation_energy_eV": 6.84, "bare_electron_affinity_eV": 0.65}, "film": {"formula": "TmOI", "space_group": "P4/nmm", "lattice_lengths_A": [3.853, 3.853, 9.14], "face": "(001)", "cells_in_the_ending": 1, "outer_planes_before_relaxing": "I, Tm at 1.9 Å, O₂ at 3.0 Å", "on_the_relaxed_bare_face": "each element's outermost atom lies at a depth of 0.0 Å for I, 1.9 Å for Tm and 2.9 Å for O", "note": "The lattice lengths are the unstrained crystal's, and the bare levels the strained film's.", "hse06_gap_eV": 4.01, "r2scan_rvv10_gap_without_spin_orbit_coupling_eV": 3.72, "spin_orbit_coupling_included": true, "bare_ionisation_energy_eV": 6.68, "bare_electron_affinity_eV": 2.67}, "fit": "6 cells of TmOI(001) on 2 of Ba₃Nb₂O₈(01-12), with [100] along [01-1-1], in 95.1 Å² and 176 atoms; the film is strained by +3.9% and +2.7% in the plane and −5.5% along its normal", "values": {"valence_offset_eV": 0.18, "conduction_offset_eV": -2.0, "work_of_separation_J_per_m2": 0.24, "shortest_distance_across_A": 3.23, "interface_dipole_eV": 0.02, "alignment": "straddling (type I), with the lower conduction edge in TmOI and the higher valence edge in TmOI"}, "standard_errors": {}, "definitions": {"valence_offset_eV": "The film's valence edge less the substrate's.", "conduction_offset_eV": "The film's conduction edge less the substrate's.", "work_of_separation_J_per_m2": "The energy to part the interface into two relaxed slabs, with the film still strained.", "shortest_distance_across_A": "The shortest distance between an atom of the substrate and one of the film.", "interface_dipole_eV": "How far joining raises the film's levels against the substrate's, from where a common vacuum level puts them."}, "search": ["the learned potential PET-MAD, with D3's dispersion, relaxed 32 placings, and has a work of separation of 0.30 J/m² for this one", "Ba₃Nb₂O₈ ends, before relaxing and in one cell of its face, in O, BaO at 0.4 Å, Nb at 1.3 Å, BaO₂ at 2.1 Å", "TmOI ends, before relaxing and in one cell of its face, in I, Tm at 1.9 Å, O₂ at 3.0 Å", "the potential has no spin, and was given Y in place of Tm"], "other_endings": [], "bonding": "shortest distance across 3.23 Å (I–O, the film's atom first); contacts within 1.17 times their covalent radii and 0.7 Å of both atoms' shortest: I–Ba 4.2 per nm² at 3.59–4.01 Å", "structure": {"cell_A": [[0.0, 7.916, 0.0], [-12.012, 0.0, 0.0], [0.0, 0.0, 50.4]], "symbols": "O Ba O Nb O O Ba O O Nb O Ba O O Ba O Nb O O Ba O O Nb O Ba O O Ba O Nb O O Ba O O Nb O Ba O O Ba O Nb O O Ba O O Nb O Ba O O Ba O Nb O O Ba O O Nb O Ba O O Ba O Nb O O Ba O O Nb O Ba O O Ba O Nb O O Ba O O Nb O Ba O O Ba O Nb O O Ba O O Nb O Ba O I Tm O O Tm I I Tm O O Tm I I Tm O O Tm I I Tm O O Tm I I Tm O O Tm I I Tm O O Tm I I Tm O O Tm I I Tm O O Tm I I Tm O O Tm I I Tm O O Tm I I Tm O O Tm I I Tm O O Tm I", "substrate_atoms": 104, "positions_from_the_learned_potential_A": [[-6.55, 5.89, 7.24], [-2.87, 4.95, 7.82], [-0.54, 0.85, 8.21], [-6.05, 7.05, 8.58], [-4.35, 3.4, 9.41], [-1.54, 3.59, 9.54], [-2.75, 1.13, 9.69], [-1.22, 6.67, 9.99], [-4.22, 6.82, 9.05], [-5.92, 3.26, 10.39], [-6.07, 1.65, 11.29], [-2.98, 5.16, 11.44], [-5.77, 4.55, 11.71], [-3.07, 7.82, 12.05], [-6.01, 7.22, 12.4], [-2.96, 2.88, 12.6], [-3.0, 1.22, 13.37], [-1.5, 5.68, 14.08], [-4.51, 5.68, 14.08], [-6.01, 3.36, 14.25], [-4.51, 1.04, 14.42], [-1.5, 1.04, 14.42], [-3.0, 5.5, 15.14], [-3.0, 3.85, 15.94], [-0.0, 7.45, 16.11], [-3.0, 6.83, 16.43], [-6.01, 2.17, 16.75], [-3.0, 1.55, 17.06], [-0.0, 5.15, 17.24], [-6.01, 3.49, 18.04], [-4.5, 0.05, 18.75], [-1.51, 0.05, 18.75], [-3.0, 5.64, 18.93], [-1.51, 3.31, 19.1], [-4.5, 3.31, 19.1], [-6.01, 7.78, 19.81], [-6.02, 6.09, 20.51], [-3.0, 1.78, 20.79], [-5.88, 1.16, 21.15], [-3.23, 4.46, 21.46], [-5.99, 3.87, 21.8], [-2.87, 7.34, 21.91], [-3.07, 5.74, 22.8], [-1.85, 2.33, 23.14], [-4.79, 2.31, 24.24], [-6.23, 0.03, 23.57], [-4.65, 5.64, 23.77], [-1.45, 5.41, 23.65], [-2.93, 2.07, 24.64], [-2.48, 0.35, 25.03], [-11.95, 4.1, 25.39], [-2.27, 3.21, 25.91], [-0.55, 5.89, 7.24], [-8.88, 4.95, 7.82], [-6.55, 0.85, 8.21], [-0.05, 7.05, 8.58], [-10.35, 3.4, 9.41], [-7.54, 3.59, 9.54], [-8.75, 1.13, 9.69], [-7.22, 6.67, 9.99], [-10.22, 6.82, 9.05], [-11.93, 3.26, 10.39], [-0.06, 1.65, 11.29], [-8.99, 5.16, 11.44], [-11.78, 4.55, 11.71], [-9.08, 7.82, 12.05], [-0.0, 7.22, 12.4], [-8.97, 2.88, 12.6], [-9.01, 1.22, 13.37], [-7.5, 5.68, 14.08], [-10.52, 5.68, 14.08], [-12.01, 3.36, 14.25], [-10.52, 1.04, 14.42], [-7.5, 1.04, 14.42], [-9.01, 5.5, 15.14], [-9.01, 3.85, 15.94], [-6.01, 7.45, 16.11], [-9.01, 6.83, 16.43], [-12.01, 2.17, 16.75], [-9.01, 1.55, 17.06], [-6.01, 5.15, 17.24], [-12.01, 3.49, 18.04], [-10.5, 0.05, 18.75], [-7.51, 0.05, 18.75], [-9.01, 5.64, 18.93], [-7.51, 3.31, 19.1], [-10.5, 3.31, 19.1], [-12.01, 7.78, 19.81], [-0.03, 6.1, 20.54], [-9.02, 1.81, 20.78], [-11.95, 1.18, 21.12], [-9.22, 4.48, 21.45], [-0.02, 3.84, 21.78], [-8.87, 7.38, 21.84], [-9.06, 5.79, 22.75], [-7.76, 2.35, 23.11], [-10.79, 2.19, 23.91], [-0.33, 7.89, 23.5], [-10.65, 5.71, 23.72], [-7.45, 5.49, 23.63], [-8.98, 2.04, 24.49], [-8.41, 0.41, 25.05], [-6.19, 4.19, 25.46], [-8.69, 3.36, 25.74], [-9.98, 3.78, 43.16], [-7.97, 1.8, 41.26], [-9.97, 1.8, 40.2], [-7.97, 3.78, 40.19], [-9.97, 3.78, 39.13], [-7.97, 1.8, 37.29], [-9.97, 3.78, 34.33], [-7.97, 1.8, 32.48], [-9.97, 1.81, 31.41], [-7.97, 3.78, 31.41], [-9.96, 3.77, 30.35], [-7.92, 1.76, 28.49], [-5.97, 3.78, 43.16], [-3.97, 1.8, 41.26], [-5.97, 1.8, 40.2], [-3.97, 3.78, 40.19], [-5.97, 3.78, 39.13], [-3.96, 1.8, 37.29], [-5.97, 3.78, 34.33], [-3.97, 1.8, 32.47], [-5.96, 1.8, 31.43], [-3.96, 3.78, 31.39], [-5.97, 3.77, 30.36], [-3.97, 1.74, 28.44], [-1.97, 3.78, 43.16], [-11.98, 1.8, 41.26], [-1.96, 1.8, 40.2], [-11.97, 3.78, 40.19], [-1.96, 3.78, 39.13], [-11.97, 1.8, 37.29], [-1.96, 3.78, 34.33], [-11.98, 1.81, 32.46], [-1.97, 1.81, 31.39], [-11.98, 3.79, 31.37], [-1.98, 3.78, 30.33], [-11.93, 1.86, 28.42], [-9.98, 7.74, 43.16], [-7.97, 5.76, 41.26], [-9.97, 5.76, 40.2], [-7.97, 7.74, 40.19], [-9.97, 7.74, 39.13], [-7.97, 5.76, 37.29], [-9.97, 7.74, 34.33], [-7.97, 5.76, 32.47], [-9.97, 5.76, 31.39], [-7.97, 7.74, 31.41], [-9.96, 7.76, 30.36], [-8.01, 5.74, 28.42], [-5.97, 7.74, 43.16], [-3.97, 5.76, 41.26], [-5.97, 5.76, 40.2], [-3.97, 7.74, 40.19], [-5.97, 7.74, 39.13], [-3.96, 5.76, 37.29], [-5.97, 7.74, 34.33], [-3.97, 5.76, 32.46], [-5.97, 5.76, 31.4], [-3.97, 7.73, 31.39], [-5.97, 7.75, 30.35], [-4.02, 5.7, 28.39], [-1.97, 7.74, 43.16], [-11.98, 5.76, 41.26], [-1.96, 5.76, 40.2], [-11.97, 7.74, 40.19], [-1.96, 7.74, 39.13], [-11.97, 5.76, 37.29], [-1.96, 7.74, 34.33], [-11.98, 5.76, 32.45], [-1.97, 5.76, 31.37], [-11.98, 7.75, 31.37], [-1.98, 7.75, 30.34], [-12.01, 5.86, 28.45]], "relaxed_positions_A": [[-6.55, 5.89, 7.24], [-2.87, 4.95, 7.82], [-0.54, 0.85, 8.21], [-6.05, 7.05, 8.58], [-4.35, 3.4, 9.41], [-1.54, 3.59, 9.54], [-2.75, 1.13, 9.69], [-1.22, 6.67, 9.99], [-4.22, 6.82, 9.05], [-5.92, 3.26, 10.39], [-6.07, 1.65, 11.29], [-2.98, 5.16, 11.44], [-5.77, 4.55, 11.71], [-3.07, 7.82, 12.05], [-6.01, 7.22, 12.4], [-2.96, 2.88, 12.6], [-3.0, 1.22, 13.37], [-1.5, 5.68, 14.08], [-4.51, 5.68, 14.08], [-6.01, 3.36, 14.25], [-4.51, 1.04, 14.42], [-1.5, 1.04, 14.42], [-3.0, 5.5, 15.14], [-3.0, 3.85, 15.94], [0.0, 7.45, 16.11], [-3.0, 6.83, 16.43], [-6.01, 2.17, 16.75], [-3.0, 1.55, 17.06], [0.0, 5.15, 17.24], [-6.01, 3.49, 18.04], [-4.5, 0.05, 18.75], [-1.51, 0.05, 18.75], [-3.0, 5.64, 18.93], [-1.51, 3.31, 19.1], [-4.5, 3.31, 19.1], [-6.01, 7.78, 19.81], [-6.03, 6.1, 20.54], [-2.99, 1.77, 20.8], [-5.91, 1.17, 21.14], [-3.23, 4.45, 21.48], [-6.0, 3.86, 21.75], [-2.93, 7.35, 21.98], [-3.08, 5.71, 22.82], [-1.82, 2.33, 23.21], [-4.76, 2.21, 24.29], [-6.22, 0.0, 23.54], [-4.66, 5.57, 23.81], [-1.46, 5.39, 23.65], [-2.9, 2.02, 24.7], [-2.41, 0.31, 25.11], [-11.97, 4.06, 25.33], [-2.29, 3.18, 25.98], [-0.55, 5.89, 7.24], [-8.88, 4.95, 7.82], [-6.55, 0.85, 8.21], [-0.05, 7.05, 8.58], [-10.35, 3.4, 9.41], [-7.54, 3.59, 9.54], [-8.75, 1.13, 9.69], [-7.22, 6.67, 9.99], [-10.22, 6.82, 9.05], [-11.93, 3.26, 10.39], [-0.06, 1.65, 11.29], [-8.99, 5.16, 11.44], [-11.78, 4.55, 11.71], [-9.08, 7.82, 12.05], [-0.0, 7.22, 12.4], [-8.97, 2.88, 12.6], [-9.01, 1.22, 13.37], [-7.5, 5.68, 14.08], [-10.52, 5.68, 14.08], [-12.01, 3.36, 14.25], [-10.52, 1.04, 14.42], [-7.5, 1.04, 14.42], [-9.01, 5.5, 15.14], [-9.01, 3.85, 15.94], [-6.01, 7.45, 16.11], [-9.01, 6.83, 16.43], [-12.01, 2.17, 16.75], [-9.01, 1.55, 17.06], [-6.01, 5.15, 17.24], [-12.01, 3.49, 18.04], [-10.5, 0.05, 18.75], [-7.51, 0.05, 18.75], [-9.01, 5.64, 18.93], [-7.51, 3.31, 19.1], [-10.5, 3.31, 19.1], [-12.01, 7.78, 19.81], [-0.04, 6.12, 20.59], [-9.01, 1.81, 20.78], [-11.98, 1.19, 21.11], [-9.2, 4.47, 21.47], [-0.02, 3.84, 21.75], [-8.89, 7.39, 21.89], [-9.06, 5.78, 22.77], [-7.71, 2.37, 23.21], [-10.76, 2.16, 23.87], [-0.31, 7.87, 23.47], [-10.65, 5.67, 23.73], [-7.46, 5.47, 23.65], [-8.98, 2.01, 24.52], [-8.45, 0.36, 25.08], [-6.21, 4.1, 25.39], [-8.76, 3.29, 25.81], [-9.97, 3.75, 42.99], [-7.97, 1.77, 41.1], [-9.97, 1.77, 40.04], [-7.96, 3.75, 40.03], [-9.96, 3.75, 38.97], [-7.96, 1.77, 37.13], [-9.97, 3.75, 34.17], [-7.96, 1.77, 32.32], [-9.96, 1.77, 31.32], [-7.96, 3.75, 31.32], [-9.95, 3.74, 30.31], [-7.87, 1.72, 28.49], [-5.97, 3.75, 42.99], [-3.96, 1.77, 41.1], [-5.96, 1.77, 40.04], [-3.96, 3.75, 40.03], [-5.96, 3.75, 38.97], [-3.96, 1.77, 37.13], [-5.96, 3.75, 34.17], [-3.96, 1.77, 32.31], [-5.95, 1.77, 31.35], [-3.95, 3.74, 31.3], [-5.96, 3.73, 30.33], [-3.96, 1.67, 28.45], [-1.96, 3.75, 42.99], [-11.97, 1.77, 41.1], [-1.96, 1.77, 40.04], [-11.97, 3.75, 40.03], [-1.96, 3.75, 38.97], [-11.97, 1.77, 37.13], [-1.96, 3.75, 34.17], [-11.97, 1.78, 32.29], [-1.95, 1.77, 31.3], [-11.97, 3.76, 31.27], [-1.97, 3.74, 30.28], [-11.89, 1.84, 28.41], [-9.97, 7.71, 42.99], [-7.97, 5.73, 41.1], [-9.97, 5.73, 40.04], [-7.96, 7.71, 40.03], [-9.96, 7.71, 38.97], [-7.96, 5.73, 37.13], [-9.97, 7.71, 34.17], [-7.96, 5.73, 32.31], [-9.97, 5.73, 31.3], [-7.97, 7.7, 31.32], [-9.95, 7.72, 30.31], [-8.01, 5.7, 28.42], [-5.97, 7.71, 42.99], [-3.96, 5.73, 41.1], [-5.96, 5.73, 40.04], [-3.96, 7.71, 40.03], [-5.96, 7.71, 38.97], [-3.96, 5.73, 37.13], [-5.96, 7.71, 34.17], [-3.96, 5.72, 32.3], [-5.96, 5.72, 31.31], [-3.95, 7.7, 31.31], [-5.96, 7.72, 30.32], [-4.03, 5.63, 28.39], [-1.96, 7.71, 42.99], [-11.97, 5.73, 41.1], [-1.96, 5.73, 40.04], [-11.97, 7.71, 40.03], [-1.96, 7.71, 38.97], [-11.97, 5.73, 37.13], [-1.96, 7.71, 34.17], [-11.97, 5.73, 32.28], [-1.97, 5.73, 31.28], [-11.97, 7.72, 31.28], [-1.98, 7.72, 30.3], [-12.01, 5.85, 28.43]], "largest_force_eV_per_A": 0.058}, "notes_on_the_results": {"warnings": ["In the slab of TmOI, the elements' potentials have shifted from the bulk's by amounts that differ by 0.62 eV, and their mean places its edges."]}, "run_times": ["structure search with the learned potential PET-MAD and D3 (176 atoms): 399 s on 16 vCPUs (AMD EPYC).", "r²SCAN+rVV10 potentials and edges of a bulk crystal in our DFT code, 2 runs (6 to 13 atoms): 6 s each on 16 vCPUs (AMD EPYC).", "HSE06 band edges of a bulk crystal in our DFT code (13 atoms): 11 s on 16 vCPUs (AMD EPYC).", "HSE06 band edges of a bulk crystal in our DFT code (6 atoms): 29 s on 16 vCPUs (AMD EPYC).", "r²SCAN+rVV10 relaxation of a slab in our DFT code, 3 runs (72 to 176 atoms): 99 to 915 s each on 16 vCPUs (AMD EPYC, Intel Xeon).", "r²SCAN+rVV10 single point of a slab in our DFT code, 3 runs (72 to 176 atoms): 49 to 360 s each on 16 vCPUs (AMD EPYC, Intel Xeon)."]}